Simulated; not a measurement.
{"material": "amorphous Si₁₆Te₅₇.₁Se₂₆.₉", "family": "chalcogenide glasses", "design": {"Ge": 0, "As": 0, "Sb": 0, "Si": 16, "Ga": 0, "chalcogens": {"Te": 68, "Se": 32}}, "nominal_atomic_percent": {"Si": 16, "Te": 57.12, "Se": 26.88}, "method": "One small cell of this glass, which a learned potential quenched from the melt. r²SCAN-D3 in the DFT code relaxed the atoms without spin, in a cell whose volume the potential had set, and HSE06 was run on the result. A gap lies between a cell's highest filled and lowest empty levels at Γ. The gap without tail states leaves about four orbitals per hundred atoms out of each band. The formation energy is from the elements' crystals, with no correction. The quench is many orders of magnitude faster than any real melt's, and the glass has no hydrogen or pores, so a deposited film may be denser or lighter. This composition may crystallise or unmix when it is really melted. In tests r²SCAN-D3 lowered the potential's resting cells by 20 to 75 meV/atom, so the potential's structures are approximate.", "check_against_measurements": "None of these values has been checked against measurements.", "atoms_in_the_cell": {"Se": 22, "Si": 13, "Te": 46}, "shows_crystalline_order": false, "formation_energy_ev_per_atom": -0.06, "r2scan_gap_ev": 0.255, "r2scan_gap_without_tail_states_ev": 1.206, "hse06_gap_ev": 0.367, "hse06_gap_without_tail_states_ev": 1.599, "relaxation": {"converged": true, "steps": 22, "energy_change_ev": -2.093, "largest_force_left_ev_per_angstrom": 0.046}, "structure_from_the_learned_potential": {"cubic_cell_side_angstrom": 14.198, "positions_angstrom": {"Se": [[14.135, 7.421, 5.871], [9.834, 10.177, 2.339], [4.465, 8.514, 5.084], [3.512, 9.44, 0.035], [3.321, 12.723, 12.759], [1.202, 9.05, 2.965], [6.23, 13.755, 7.763], [7.242, 7.544, 2.653], [2.485, 7.124, 11.514], [3.409, 0.62, 9.947], [1.933, 5.434, 3.417], [14.016, 8.503, 13.856], [9.1, 4.112, 3.195], [5.901, 5.11, 4.827], [10.79, 0.677, 0.837], [0.523, 11.661, 0.872], [7.262, 1.487, 10.869], [13.432, 5.148, 13.304], [6.36, 4.317, 0.986], [4.25, 6.122, 8.199], [5.631, 3.005, 7.903], [0.565, 5.474, 8.914]], "Si": [[11.852, 6.051, 11.94], [1.738, 8.281, 0.886], [6.407, 7.345, 4.782], [7.14, 5.267, 2.914], [0.333, 7.047, 3.66], [8.122, 2.939, 1.495], [7.179, 1.465, 8.588], [2.773, 11.562, 0.464], [2.328, 6.867, 9.224], [5.011, 1.509, 11.37], [0.625, 8.461, 11.724], [4.489, 1.025, 7.965], [4.422, 8.257, 7.36]], "Te": [[12.068, 5.956, 6.331], [9.067, 11.845, 9.339], [4.175, 3.818, 11.932], [12.633, 11.382, 11.416], [1.499, 3.51, 7.454], [10.709, 11.38, 6.305], [10.556, 0.017, 9.585], [5.066, 0.232, 13.583], [12.539, 1.003, 5.71], [7.346, 11.827, 4.794], [13.695, 2.534, 3.767], [8.208, 8.125, 6.359], [11.098, 4.234, 10.353], [2.068, 2.502, 13.314], [9.394, 13.089, 13.767], [13.016, 14.086, 11.799], [7.071, 5.147, 10.912], [2.945, 0.775, 5.993], [6.372, 9.517, 8.327], [9.802, 2.685, 13.834], [6.253, 7.466, 12.071], [10.916, 10.879, 0.081], [7.067, 0.771, 2.242], [2.906, 12.249, 6.624], [4.841, 10.881, 10.372], [10.669, 7.232, 4.37], [12.465, 6.448, 2.327], [1.165, 10.869, 11.097], [0.23, 14.178, 0.366], [10.091, 6.734, 13.633], [6.292, 11.134, 2.347], [12.726, 7.871, 10.385], [13.615, 1.836, 8.141], [11.822, 11.061, 3.757], [2.209, 9.158, 8.146], [14.021, 3.103, 11.809], [13.127, 11.408, 7.663], [9.19, 5.91, 9.257], [8.827, 14.054, 4.158], [3.868, 12.476, 2.566], [8.691, 8.743, 12.327], [2.557, 5.902, 0.977], [1.407, 0.732, 2.909], [9.459, 1.752, 7.648], [7.231, 11.8, 11.498], [0.457, 11.756, 5.407]]}}, "structure_relaxed_by_dft": {"cubic_cell_side_angstrom": 14.198, "positions_angstrom": {"Se": [[14.181, 7.693, 5.798], [11.329, 9.539, 2.361], [4.722, 8.212, 5.102], [3.456, 9.533, 0.02], [3.971, 12.612, 13.113], [1.206, 9.002, 2.919], [6.477, 13.894, 7.701], [7.36, 7.288, 2.585], [2.317, 7.296, 11.452], [3.502, 0.442, 9.857], [2.291, 5.586, 3.509], [13.982, 8.423, 13.87], [9.36, 3.906, 2.781], [6.381, 4.826, 4.881], [10.601, 0.432, 0.941], [0.632, 11.897, 0.946], [7.109, 1.743, 10.775], [12.712, 4.769, 13.236], [6.273, 4.015, 1.08], [4.414, 6.226, 8.47], [5.4, 3.062, 7.838], [0.671, 5.5, 8.741]], "Si": [[11.431, 6.073, 11.9], [1.744, 8.25, 0.867], [6.696, 7.097, 4.789], [7.357, 5.023, 2.834], [0.464, 6.96, 3.693], [8.036, 2.588, 1.462], [7.181, 1.755, 8.434], [2.901, 11.671, 0.709], [2.36, 6.966, 9.157], [4.836, 1.733, 11.198], [0.427, 8.578, 11.697], [4.589, 0.944, 7.899], [4.681, 8.249, 7.378]], "Te": [[12.358, 6.071, 6.523], [9.263, 12.224, 9.676], [3.863, 4.034, 11.628], [12.253, 11.342, 10.804], [1.71, 3.444, 7.344], [10.862, 11.161, 6.238], [10.484, 0.547, 9.68], [4.484, 0.904, 13.592], [12.493, 1.015, 5.97], [7.586, 11.414, 4.672], [13.406, 2.665, 4.04], [8.467, 7.916, 6.331], [10.544, 4.567, 10.018], [1.6, 2.421, 12.444], [9.283, 12.467, 0.481], [12.64, 13.996, 11.523], [6.897, 5.209, 11.65], [3.148, 0.759, 5.883], [6.668, 9.523, 8.303], [9.29, 1.943, 13.591], [6.106, 7.714, 12.424], [11.429, 10.835, 0.121], [6.87, 0.823, 2.878], [2.652, 12.373, 6.82], [4.924, 10.989, 10.013], [10.761, 6.759, 4.401], [12.705, 5.917, 2.502], [0.854, 10.938, 10.96], [0.477, 0.219, 0.48], [9.972, 6.837, 13.803], [6.303, 11.03, 2.336], [12.624, 7.773, 10.387], [14.152, 1.606, 8.248], [11.848, 11.668, 3.707], [2.494, 9.283, 8.049], [13.433, 3.179, 11.294], [13.368, 11.703, 7.46], [8.255, 5.939, 9.351], [8.832, 13.954, 4.462], [3.824, 12.169, 2.973], [8.58, 8.97, 12.717], [2.31, 5.767, 0.96], [1.356, 1.466, 2.734], [9.326, 2.34, 7.387], [7.098, 11.902, 11.461], [0.546, 11.805, 5.023]]}}, "run_times": ["a learned potential's quench at 0.5 K/ps in LAMMPS, 4 melts to a run, 4 runs (399 to 401 atoms): 5,799 to 6,095 s each on 4 vCPUs (AMD EPYC).", "a learned potential's quench of 6 small cells in LAMMPS (81 atoms): 254 s on 4 vCPUs (AMD EPYC).", "r²SCAN-D3 relaxation, 6 runs (79 to 82 atoms): 278 to 534 s each on 16 vCPUs (AMD EPYC).", "r²SCAN-D3 single point, 6 runs (79 to 82 atoms): 10 to 19 s each on 16 vCPUs (AMD EPYC).", "HSE06 single point, 6 runs (79 to 82 atoms): 35 to 66 s each on 16 vCPUs (AMD EPYC)."]}